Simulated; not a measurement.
{"subject": "The ideal tensile strength of the Σ9 (221)[1-10] symmetric tilt boundary of Cu (fcc)", "series": ["Tensile strength of grain boundaries in Cu (fcc): symmetric tilt about [1-10]", "Tensile strength of grain boundaries in Cu (fcc): the misorientation of the (114) twin, on other planes through [1-10]", "Tensile strength of the Σ9 (221)[1-10] symmetric tilt boundary in fcc crystals"], "method": "Plane-wave PAW DFT in VASP 6.6.1 (our patched build, which its runs name), at 0 K, without vibrations or spin–orbit coupling. A periodic bicrystal is stretched along its boundaries' normal, with its width held at the bulk's and no shear strain, and its atoms are relaxed at each step. The strength is the highest normal stress on that path. r²SCAN, PBEsol and RPBE each have a path of their own, on their own lattice and with their own random shaking. The cell is too small for a crack or a dislocation to start locally, so this is an ideal strength, far above a real one. The cell has 40 sites, is 2.5 Å across at its narrowest, and has two equivalent boundaries about 12 Å apart. Their starting form was proposed by a search on potentials, relaxed by DFT in our DFT code, and scaled to VASP's lattice. Strains count from that clean cell's height. The steps are of 3% strain, until the stress has fallen by a fifth, or for three steps after its highest. A bicrystal goes on past such a fall while it has slid more than it has opened, and for up to six steps after its highest while its stress is rising again. Two more, of 1.5% and 0.75%, then start from the highest point so far, and from any earlier peak that it fell a fifth from. In a bicrystal they also start wherever a steep rise broke off, if it could have passed the highest stress by a tenth within them. Each step's start is shaken by 0.02 Å, and relaxed without symmetry, by an optimiser of ours, to 0.008 eV/Å, or until its stress is 30% under the highest. So a stress that is marked as not fully relaxed shows only where we stopped, and might have fallen to nothing. No test for saddles follows, and the highest point usually lies slightly past an instability. The perfect crystal is stretched along the same direction, but unshaken and in its smallest cell, so no slip or longer wave can lower its strength. The datasets are Cu, the cutoff is 450 eV, and the Gaussian smearing is 0.15 eV. The bicrystal's mesh is 11×4×1. Stresses are corrected for the basis's own (Pulay) stress, which was found from the bulk's energies, and is +0.9 GPa in r²SCAN. The k-points that are listed for the lattice's runs are counted before the crystal's symmetry reduced them. The paths have no spin.", "known_errors": "In our tests, other shaking and a finer k-mesh changed 15 strengths of six boundaries by a median 2%, but one by over 10% (Cu with Bi), and moved Cu's stresses before the peak by up to 9% of its strength, and Al's by about 5%. Merely rerunning an Ir boundary that rearranges changed its strength by up to 12%. Doubling the cell's narrow side lowered the strength of Mo's Σ5 (310) by 11%, and made the Σ3 (111) of Mo and W give way sooner too, but didn't change that of NiAl's Σ5 (310). A second code, our DFT code, with the unstretched cell's height and shear relaxed, gave seven r²SCAN strengths from 5% lower to 0.5% higher. ", "lab_check": "Ideal strengths of grain boundaries have no lab check, as real ones fail from flaws at far lower stresses.", "doubts": ["Some of these results are doubtful; see the notes after them."], "the_perfect_crystal": {"strain_percent_and_stress_GPa": {"r²SCAN": [[0.0, 0.1], [3.0, 6.7], [6.0, 12.1], [9.0, 16.3], [12.0, 19.3], [15.0, 21.3], [18.0, 22.3], [21.0, 22.9], [24.0, 23.1], [24.75, 23.1], [25.5, 23.0], [27.0, 22.9], [30.0, 22.4], [33.0, 21.5]], "PBEsol": [[0.0, 0.1], [3.0, 7.0], [6.0, 12.4], [9.0, 16.7], [12.0, 19.9], [15.0, 21.9], [18.0, 23.1], [21.0, 23.8], [24.0, 24.2], [25.5, 24.2], [26.25, 24.2], [27.0, 24.1], [30.0, 23.7], [33.0, 23.1]], "RPBE": [[0.0, 0.0], [3.0, 5.1], [6.0, 9.1], [9.0, 12.3], [12.0, 14.6], [15.0, 16.0], [18.0, 16.9], [21.0, 17.3], [24.0, 17.5], [24.75, 17.5], [25.5, 17.5], [27.0, 17.4], [30.0, 17.0], [33.0, 16.4]]}, "strength_GPa": {"r²SCAN": 23.1, "PBEsol": 24.2, "RPBE": 17.5}, "r²SCAN_at_the_highest_stress": {"mean_sideways_stress_GPa": 12.2, "shear_stress_on_the_plane_GPa": 3.1}}, "the_boundary": {"strain_percent_and_stress_GPa": {"r²SCAN": [[0.0, 0.0], [3.0, 5.8], [6.0, 10.0], [9.0, 13.2], [10.5, 14.5], [11.25, 15.1], [12.0, 12.1], [15.0, 13.4], [15.75, 13.9], [16.5, 12.9], [18.0, 9.3, "not fully relaxed"]], "PBEsol": [[0.0, 0.3], [3.0, 6.2], [6.0, 10.5], [9.0, 13.8], [12.0, 16.4], [12.75, 12.8], [13.5, 13.1], [15.0, 14.0], [18.0, 16.0], [21.0, 11.7, "not fully relaxed"]], "RPBE": [[0.0, -0.1], [3.0, 4.2], [6.0, 7.3], [9.0, 9.9], [12.0, 9.1], [15.0, 9.9], [18.0, 11.4], [18.75, 8.1, "not fully relaxed"], [19.5, 8.3, "not fully relaxed"], [21.0, 7.6, "not fully relaxed"]]}, "last_stress_before_it_first_gave_way_GPa": {"RPBE": 9.9}, "strength_GPa": {"r²SCAN": 15.1, "PBEsol": 16.4, "RPBE": 11.4}, "r²SCAN_at_the_highest_stress": {"mean_sideways_stress_GPa": 8.7, "shear_stress_on_the_plane_GPa": 0.0}, "r²SCAN_structures": {"most_stretched_bond": {"atoms": "Cu–Cu", "length_A": {"at_0_percent": 2.45, "at_the_highest_stress": 2.84}, "its_nearer_atom_from_a_boundary_A": 0.6}, "roomiest_hole": {"at_0_percent": {"radius_to_the_nearest_nucleus_A": 1.9, "that_atom's_first_distance_from_a_boundary_A": 1}, "at_the_highest_stress": {"radius_to_the_nearest_nucleus_A": 2.2, "that_atom's_first_distance_from_a_boundary_A": 1}, "at_18_percent_not_fully_relaxed": {"radius_to_the_nearest_nucleus_A": 2.9, "that_atom's_first_distance_from_a_boundary_A": 1}}, "largest_sideways_slip_between_neighbours_A": {"at_the_highest_stress": 0.1, "at_18_percent_not_fully_relaxed": 1.8}}}, "result": {"strength_GPa": {"r²SCAN": 15.1, "PBEsol": 16.4, "RPBE": 11.4}, "change_from_the_perfect_crystal_percent": {"r²SCAN": -34.5, "PBEsol": -32.2, "RPBE": -34.7}, "agreement": "The methods span 30% of the highest strength. In r²SCAN, PBEsol and RPBE it's weaker than the perfect crystal. In RPBE a boundary rearranged before its highest stress, so that comparison is less sure."}, "structure": {"about": "The bicrystal at its highest stress, relaxed in r²SCAN, in Cartesian Å. Its boundaries began near 0.5 and 0.0 of its height.", "cell": [[2.533, 0.0, 0.0], [0.0, 7.6, 0.0], [0.0, 0.0, 27.139]], "atoms": ["Cu 0.00 0.60 0.57", "Cu 1.27 2.71 1.36", "Cu 0.00 4.89 1.77", "Cu 1.27 7.02 2.54", "Cu 0.00 1.51 3.26", "Cu 1.27 3.71 3.82", "Cu 0.00 5.84 4.46", "Cu 1.26 0.34 5.23", "Cu 0.00 2.51 5.78", "Cu 1.26 4.66 6.40", "Cu 0.00 6.75 7.16", "Cu 1.26 1.31 7.78", "Cu 0.00 3.47 8.33", "Cu 1.26 5.57 9.10", "Cu 0.00 7.70 9.75", "Cu 1.26 2.30 10.30", "Cu 0.00 4.40 11.01", "Cu 1.27 6.52 11.80", "Cu 0.00 1.11 12.20", "Cu 1.27 3.22 12.98", "Cu 0.00 7.02 14.15", "Cu 1.27 4.90 14.92", "Cu 0.00 2.72 15.33", "Cu 1.27 0.60 16.12", "Cu 0.01 6.10 16.83", "Cu 1.27 3.90 17.38", "Cu 0.01 1.77 18.03", "Cu 1.27 7.27 18.80", "Cu 0.01 5.11 19.35", "Cu 1.27 2.95 19.97", "Cu 0.01 0.86 20.73", "Cu 1.27 6.30 21.35", "Cu 0.01 4.14 21.90", "Cu 1.27 2.04 22.67", "Cu 0.01 -0.09 23.31", "Cu 1.27 5.31 23.87", "Cu 0.01 3.21 24.58", "Cu 1.27 1.09 25.36", "Cu 0.01 6.50 25.77", "Cu 1.27 4.39 26.55"]}, "notes_on_the_results": {"doubts": ["In RPBE, the boundary gave way in part before its highest stress, so that is a rearranged structure's, and may depend much on the steps and the shaking."]}, "run_times": ["r²SCAN stresses of the perfect crystal, for its lattice, in VASP (1 atoms): 138 s on 16 vCPUs (AMD EPYC).", "PBEsol stresses of the perfect crystal, for its lattice, in VASP (1 atoms): 50 s on 16 vCPUs (AMD EPYC).", "RPBE stresses of the perfect crystal, for its lattice, in VASP (1 atoms): 86 s on 16 vCPUs (AMD EPYC).", "r²SCAN relaxation in VASP, 11 runs (40 atoms): 1,721 to 14,351 s each on 32 vCPUs (AMD EPYC, Intel Xeon).", "PBEsol relaxation in VASP, 10 runs (40 atoms): 636 to 5,460 s each on 32 vCPUs (AMD EPYC, Intel Xeon).", "RPBE relaxation in VASP, 10 runs (40 atoms): 822 to 6,117 s each on 32 vCPUs (AMD EPYC, Intel Xeon).", "r²SCAN relaxation in VASP, 14 runs (1 atoms): 144 to 308 s each on 16 vCPUs (AMD EPYC, Intel Xeon).", "PBEsol relaxation in VASP, 14 runs (1 atoms): 44 to 65 s each on 16 vCPUs (AMD EPYC, Intel Xeon).", "RPBE relaxation in VASP, 14 runs (1 atoms): 47 to 83 s each on 16 vCPUs (AMD EPYC, Intel Xeon)."]}